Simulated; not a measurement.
{"formula": "K4Cm2(CO3)3F4", "space_group": "C2", "property": "effective masses", "method": {"name": "r²SCAN without spin–orbit coupling or phonons, as the bare bands' conductivity masses, averaged over each edge's carriers at 300 K", "program": "The DFT code and BoltzTraP2 26.3.1"}, "notes": ["A carrier's mass is the harmonic mean over directions.", "The distance to the next band is the least at one k-point, among the states within 0.1 eV of the edge.", "The moments are held in their order, which a real crystal may have lost at 300 K. Another order, even of nearly the same energy, can halve or double a heavy mass.", "Values are capped at 50 mₑ. A heavier mass is only rough, and the interpolation's noise can make it far too light.", "In reality an actinide's 5f bands are much changed by spin–orbit coupling and by correlation, which are left out, so the figures for any edge that is made of them are only a rough guide.", "The remaining notes are on the crystal's structure and ground state.", "Nearly all the compounds of Cm from which the hull is built are copies of like elements' compounds, so a missing competing phase is likelier than usual.", "The gap in r²SCAN is typically 20 to 30% too narrow, by our tests.", "With spin–orbit coupling a gap in r²SCAN is usually too narrow, so it needn't be nearer the real one than the gap without.", "r²SCAN can choose the wrong magnetic order, or give one to a crystal that really has none."], "caution": "Some of these results are doubtful; see the notes after them.", "structure": {"cell": {"a": 10.482, "b": 9.08, "c": 7.035, "beta": 102.3}, "sites": [["K", "2a", 0, 0, 0], ["K", "2b", 0, 0.1555, 0.5], ["K", "4c", 0.1841, 0.6871, 0.8843], ["Cm", "4c", 0.1455, 0.4965, 0.3547], ["C", "2a", 0, 0.351, 0], ["C", "4c", 0.155, 0.822, 0.3721], ["O", "2a", 0, 0.4928, 0], ["O", "4c", 0.0703, 0.2817, 0.1447], ["O", "4c", 0.0795, 0.7469, 0.2381], ["O", "4c", 0.1523, 0.9617, 0.3778], ["O", "4c", 0.2373, 0.7503, 0.5045], ["F", "4c", 0.0844, 0.4726, 0.6544], ["F", "4c", 0.1951, 0.0115, 0.82]], "relaxed_in": "r²SCAN", "starting_structure": "a guess, made by putting other elements into another crystal's structure, with its cell estimated from like compounds, by learned potentials and a fit to DFT's volumes"}, "values": {"electron_mass_mₑ": "over 50", "electron_masses_by_direction_mₑ": {"along b": "over 50", "along a": "over 50", "normal to the ab plane": "over 50"}, "electron_density_of_states_mass_mₑ": 37, "effective_density_of_conduction_states_at_300_K_per_cm3": 5.6e+21, "conduction_bottom_at": "Γ", "distance_to_the_next_conduction_band_of_its_spin_eV": 0.01, "hole_mass_mₑ": 8.7, "hole_masses_by_direction_mₑ": {"at 24° from [101]": 5.8, "along b": 5.8, "along [10−1]": "over 50"}, "hole_density_of_states_mass_mₑ": 11, "effective_density_of_valence_states_at_300_K_per_cm3": 9e+20, "valence_top_at": "Γ", "distance_to_the_next_valence_band_of_its_spin_eV": 0.38}, "ground_state": {"method": "r²SCAN", "program": "dft", "energy_above_hull_meV_per_atom": 0, "magnetic_order": "antiferromagnetic"}, "notes_on_the_results": {"notes": ["Electrons, whose edge lies at Γ: 760 mₑ along b, 790 along a and 1500 normal to the ab plane, with a harmonic mean of 920. Their density-of-states mass, with all bands and valleys, is 36.9 mₑ. At the edge's own wavevector, the next band of its spin lies 0.03 eV higher. Among the states within 0.1 eV of the edge, that vertical distance falls to about 0.01 eV.", "Holes, whose edge lies at Γ: 5.81 mₑ at 24° from [101], 5.85 along b and 4900 along [10−1], with a harmonic mean of 8.74. Their density-of-states mass, with all bands and valleys, is 10.9 mₑ. At the edge's own wavevector, the next band of its spin lies 0.52 eV lower. Among the states within 0.1 eV of the edge, that vertical distance falls to about 0.38 eV."], "on_the_method": {"known_error": "We have no test on magnets or on bands as narrow as its electrons' and holes', whose masses depend strongly on the functional, and whose real carriers often hop as small polarons."}}, "run_times": {"this_property": ["r²SCAN single point with band energies, 4 runs (22 atoms, 120 k-points, spin-polarised): from 3.5 min (bands at 92 k-points) to 7.9 min (bands at 320 k-points) on 16 vCPUs (Intel Xeon), summing to 23 min.", "BoltzTraP2, band interpolation and Boltzmann transport (22 atoms, 18 bands, 336 irreducible k-points): 7 s on 4 vCPUs (AMD EPYC).", "Together these used 6.0 vCPU-hours."]}}